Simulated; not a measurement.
{"what": "One Ar atom of 35 eV hits a rearranged form of bare β-Si₃N₄(0001), along the normal, as an ion from a plasma would", "aimed_at": "point 1 of an evenly scattered sequence", "series": "Other records change one of the energy, the projectile, the angle, the aim and the surface.", "method": "Born–Oppenheimer dynamics on r²SCAN forces from plane-wave PAW DFT in VASP, at a cutoff of 400 eV, with the PAW files Si_GW, N_GW_new, H_GW and Ar_GW, the Γ point, Gaussian smearing of 0.08 eV and no dipole correction. Our script moved the atoms by velocity Verlet, with a varying time step. The slab was relaxed in r²SCAN, to forces of 0.02 eV/Å, and starts at rest, with no thermal or zero-point motion. The Ar arrives as a neutral atom with 35 eV far from the surface, and stands for an ion that has been neutralised on its way in. The atoms at the slab's back are on weak springs, with friction and a mass of at least 16 daltons, so that they take up the shock as a deep solid would. Atoms over 4.9 Å to the side of the first contact have a weaker friction, which takes up what would have spread sideways, unless the projectile has touched them or they're off their sites. Spin-polarised states are tried as atoms come loose. They're also tried every 70 steps while a bond is broken. If a trial's state is lower, and the atom or group that gains the moment is loose, that gets the difference back as motion, having been pulled back by too high a state. Otherwise the difference is lost. Whatever comes clear of the slab is taken out of the cell, and its energy is corrected for the rest of its way by calculating it and the slab apart. The run ends 60 fs after the last atom had 1 eV or was on its way out, or at a limit of time or steps. It goes on for up to 510 fs after the hardest collision while a halogen, or a projectile heavier than He, is driven in and most of the energy is potential, since it may then rebound. If a bond has changed, an atom other than H is over 2 Å from its place, or the slab has gained or lost an atom, it's then relaxed with its back held, which is a sudden quench.", "surface": "The slab was cut from the bulk crystal, with five atomic planes. Its lowest layers are held at the bulk's places, and their cut bonds are capped with H. Its top was annealed with the learned potential PET-MAD-S 1.6, and r²SCAN+rVV10 then chose among several forms. This is the cleaved face, whose threefold Si and twofold N atoms have states in the gap. The crystal's own narrow channels run straight through the slab, to its held back. All that, and any count in its name, describes the surface as it was first made. A further search with nothing added, on learned potentials and then in DFT, found a rearranged form, which is the start here. Its energy against the first, in eV a cell, is -1.51 in r²SCAN+rVV10, -1.93 in RPBE and -1.71 in rev-vdW-DF2. Back bonds broken: 3 Si–N. New ones: 9 Si–N. Pairs of tetrahedra that share an edge, which may be unusually reactive: 9, against 0 at first. A real surface needn't have this form. The cell is Si₄₅N₆₀H₁₈, over 150 Å², and 7.5 Å thick. Here only 60 atoms count as its back, and the rest are free.", "known_errors": "This is one trajectory, and no yield or mean. The first collision changes smoothly with the aim and the energy, but what leaves and what damage stays can change wholly with a shift of a few tenths of an Å, as a real surface's vibrations would bring. The surface is undamaged, where one under a plasma is soon disordered. The electrons stay in their ground state, so an ion's neutralisation energy and any heating of the electrons are left out. Along the part of its path that lies no more than 1 Å outside the slab, Lindhard and Scharff's formula puts the projectile's loss to them at 1.5 eV (4% of its energy), which is only a rough guide for so slow an atom, and ignores the slab's gap, which should lessen it. The usual cells' sizes and frictions were tested with the learned potential NEP89 and a ZBL repulsion, on 780 impacts of Ar at 25 to 75 eV on 13 surfaces, against cells of about 800 to 1,500 atoms, which for the amorphous ones were wider but no deeper. The projectile's fate was the same in 97%, and the energy that it kept differed by a mean 0.4% of the impact's. Where either cell lost an atom off its top, both lost as many in about 70%. The counts of broken bonds differed by 28% of their mean. This sort of impact hasn't been checked against measurements.", "depths": "Depths count down from the host's top, which is the highest atom of its own elements in the slab at rest, outside any loose molecule, and are negative above that. Bonds are judged by distance.", "first_atoms_near_the_line_of_flight_in_r²SCAN": [{"atom": "N", "depth_Å": 0.78, "off_the_line_by_Å": 1.78, "bonded_to": "3 Si", "its_shortest_bond_Å": 1.73, "Bader_charge_e": -2.25}, {"atom": "Si", "depth_Å": 1.86, "off_the_line_by_Å": 0.46, "bonded_to": "4 N", "its_shortest_bond_Å": 1.73, "Bader_charge_e": 3.04}, {"atom": "N", "depth_Å": 1.71, "off_the_line_by_Å": 1.51, "bonded_to": "3 Si", "its_shortest_bond_Å": 1.77, "Bader_charge_e": -2.27}, {"atom": "N", "depth_Å": 1.88, "off_the_line_by_Å": 1.54, "bonded_to": "3 Si", "its_shortest_bond_Å": 1.77, "Bader_charge_e": -2.28}], "outcome_in_r²SCAN": "The Ar is reflected, and keeps 3.90 eV (11.1% of its energy). Nothing else leaves within 227 fs. No bond is left broken or new.", "the_trajectory_in_r²SCAN": {"fs": 227, "steps": 108, "the_projectile's_greatest_depth_Å": 0.91, "its_closest_approaches_Å": {"N": 1.89, "Si": 1.49}, "what_came_clear": [{"what": "Ar", "through": "the top", "clear_after_fs": 133, "kinetic_energy_far_away_eV": 3.9, "degrees_from_the_normal": 8, "turned_by_degrees": 172, "cost_of_the_rest_of_its_way_when_taken_out_eV": 0.03}], "greatest_kinetic_energy_of_one_of_the_slab's_atoms_eV": {"Si": {"in_the_trajectory": 8.45, "from_a_head-on_collision_of_two_free_atoms": 33.94}, "N": {"in_the_trajectory": 5.69, "from_a_head-on_collision_of_two_free_atoms": 26.91}}, "where_the_energy_is_at_the_end_eV": {"the_motion_of_all_that_left": 3.9, "the_motion_of_all_that_stayed": 7.62, "potential_energy": 6.36, "taken_up_by_friction": 17.33, "lost_by_the_total's_error": -0.21}, "some_steps": {"columns": ["fs", "the projectile's depth, Å", "its kinetic energy, eV", "its nearest atom, Å", "the slab's kinetic energy, eV", "the potential energy, eV"], "rows": [[1.0, -2.12, 35.03, "N 3.40", 0.0, -0.03], [6.0, -1.47, 34.89, "N 2.87", 0.0, 0.11], [11.0, -0.82, 33.93, "N 2.41", 0.02, 1.03], [16.2, -0.17, 30.35, "Si 2.10", 0.29, 4.35], [21.9, 0.46, 18.39, "Si 1.56", 2.26, 14.34], [24.9, 0.69, 9.05, "Si 1.49", 6.98, 19.06], [34.5, 0.91, 3.07, "N 2.11", 15.6, 16.24], [51.3, 0.68, 3.15, "Si 2.22", 8.52, 22.24], [68.5, 0.19, 2.47, "N 2.26", 9.19, 19.68], [84.7, -0.4, 3.35, "N 2.50", 7.21, 19.4], [115.0, -1.69, 3.94, "N 3.47", 9.74, 13.32], [130.1, -2.34, 3.93, "N 3.75", 10.47, 11.32], [172.6, null, null, null, 8.41, 9.72], [213.4, null, null, null, 8.46, 6.49]]}}, "the_hardest_collision": {"about": "The step with the greatest force on the projectile, before anything had left. Its potential energy counts from the slab at rest and the projectile far away, and is a single point in each method on r²SCAN's structures.", "fs": 24.9, "depth_Å": 0.69, "nearest_atom": "Si", "distance_Å": 1.49, "r²SCAN_force_eV_per_Å": 50.8, "the_projectile's_kinetic_energy_eV": 9.05, "potential_energy_eV": {"r²SCAN": 19.07, "r²SCAN+rVV10": 18.87, "PBEsol": 18.25, "RPBE": 19.8}, "the_methods'_spread": "1.55 eV, which is 4% of the impact's energy"}, "starting_structure": {"about": "36 atoms at and beneath the first contact, relaxed in r²SCAN. All places are in Cartesian Å, with x and y from the aim, and z from the host's top. The line of flight crosses x = y = 0 at z = 1.99.", "cell": [[-6.579, 11.395, 0.0], [-13.158, 0.0, 0.0], [0.0, 0.0, 21.5]], "r²SCAN_gap_on_these_k-points_eV": 3.24, "atoms": ["N -2.62 2.99 0.00", "N 3.95 -0.81 0.00", "N 0.45 -3.38 -0.46", "N 0.45 4.22 -0.46", "N 2.87 1.80 -0.53", "N -3.71 -2.00 -0.53", "Si -1.06 3.11 -0.61", "Si 2.79 0.11 -0.66", "N 0.05 1.78 -0.78", "Si 1.53 2.92 -0.90", "N -1.05 -1.08 -1.71", "Si -0.14 0.44 -1.86", "N 1.54 -0.16 -1.88", "Si -2.77 -1.41 -1.93", "Si 3.81 2.39 -1.93", "Si -0.09 -2.56 -1.94", "N -3.85 -0.08 -1.99", "N 2.73 3.72 -1.99", "N -1.28 -3.78 -2.19", "N -1.28 3.81 -2.19", "N -0.73 1.16 -3.36", "Si 2.56 -2.91 -3.39", "Si -4.02 0.89 -3.39", "N 0.87 -2.59 -3.40", "N 3.31 1.48 -3.40", "N -3.27 -2.32 -3.40", "N 3.35 -1.38 -3.42", "N -3.23 2.42 -3.42", "Si 2.35 0.03 -3.44", "Si -1.55 2.71 -3.44", "Si -0.40 0.30 -4.86", "N 1.32 0.12 -4.86", "N -1.08 -1.29 -4.86", "Si -0.04 -2.67 -4.86", "Si -2.79 -1.50 -4.86", "N -3.49 0.09 -4.86"]}, "run_times": ["r²SCAN relaxation in VASP (123 atoms): 603 s on 32 vCPUs (Intel Xeon).", "single points of a free atom or molecule in VASP, in several spin states (r²SCAN) (1 atoms): 32 s on 16 vCPUs (AMD EPYC).", "a leg of a r²SCAN trajectory in VASP, 2 runs (124 atoms): 238 to 7,297 s each on 32 vCPUs (AMD EPYC).", "single points in VASP (r²SCAN, r²SCAN+rVV10, PBEsol, RPBE), 2 runs (123 to 124 atoms): 205 to 284 s each on 32 vCPUs (AMD EPYC).", "single points of a free atom or molecule in VASP, in several spin states (r²SCAN, r²SCAN+rVV10, PBEsol, RPBE) (1 atoms): 54 s on 16 vCPUs (AMD EPYC).", "r²SCAN single point in VASP, with Bader's charges by critic2 (123 atoms): 191 s on 32 vCPUs (Intel Xeon)."]}